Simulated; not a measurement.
{"formula": "Y2PtB10", "space_group": "Pbam", "property": "orbital make-up of the electronic states", "method": {"name": "r²SCAN, with Löwdin's projections of the states", "program": "our DFT code", "known_error": "In our tests on 61 crystals, our DFT code and VASP agreed within 0.05 eV on a centre and 1 point on a share nine times in ten, but another choice of orbitals often changes a share by 10 to 60% of itself, and typically moves a centre by 0.1 eV, or by 0.3 for an early metal's d and 0.7 for a metal's p."}, "notes": ["Our DFT code projects the states on free atoms' orbitals, made orthogonal by Löwdin's method, and our own script averages over energy, so counts and shares are approximate.", "A shell's centre is the mean energy of the middle 80% of its filled states, over all its element's atoms, and its marks are the means around their 10% and 90% points. Its count includes its share of the bonds, so a formally empty shell has one too.", "Energies are from the Fermi level, and states are counted down to −12 eV, or −17 for Y 4d and B 2p. A shell may have gaps between its marks, so its centre is a mean and needn't be a level. Weight in a distant band can pull a mark far out, and the centre too.", "Densities of states are of both spins, and are converged to about 5%, except beside narrow peaks and in dips. Those at the Fermi level are averaged over about 0.1 eV, so beside a steep edge they take in its tail.", "The rest of the states lies in shells that aren't named, such as most elements' outer s, or in no orbital, as between the atoms. Most metals' empty p shells aren't projected on, so their neighbours' counts and shares take in part of that weight.", "The d shell of Y is wide enough to take in part of the neighbours' states, so its weight in the filled states and at the Fermi level can be too high.", "These states are calculated without spin–orbit coupling, which would split Pt 5d."], "values": {"filled_shells": {"Y 4d": {"electrons_per_atom": 1.7, "centre_eV": -4.24, "lower_mark_eV": -9.9, "upper_mark_eV": -0.5}, "Pt 5d": {"electrons_per_atom": 8.5, "centre_eV": -5.16, "lower_mark_eV": -8.2, "upper_mark_eV": -2.9}, "B 2p": {"electrons_per_atom": 2.5, "centre_eV": -5.59, "lower_mark_eV": -11.4, "upper_mark_eV": -2.0}}, "states_at_the_fermi_level_per_eV_per_atom": 0.14, "mean_states_per_eV_per_atom_in_ranges_from_the_fermi_level": {"−1.5 to 0 eV": 0.13, "−0.3 to 0 eV": 0.15, "0 to 0.3 eV": 0.12, "0 to 1.5 eV": 0.15}, "shares_at_the_fermi_level_percent": {"B 2p": 46, "Y 4d": 37, "Pt 5d": 11, "the rest": 6}, "states_at_the_fermi_level_per_eV_per_atom_of_its_element": {"Y 4d": 0.32, "Pt 5d": 0.19, "B 2p": 0.081}}, "structure": {"cell": {"a": 5.68, "b": 11.341, "c": 4.165}, "sites": [["Y", "4g", 0.1874, 0.3596, 0], ["Pt", "2b", 0, 0, 0.5], ["B", "4h", 0.0533, 0.1935, 0.5], ["B", "4h", 0.1169, 0.5437, 0.5], ["B", "4h", 0.1392, 0.6977, 0.5], ["B", "8i", 0.2189, 0.1204, 0.1973]], "relaxed_in": "r²SCAN", "starting_structure": "a guess, made by putting other elements into another crystal's structure, and relaxing or resizing it with learned potentials"}, "ground_state": {"method": "r²SCAN", "program": "our DFT code", "energy_above_hull_meV_per_atom": 0, "magnetic_order": "none"}, "notes_on_the_results": {"notes": ["Within 1.5 eV of the Fermi level the density of states, per eV and atom and averaged over about 0.1 eV, is highest (0.21) at +1.15 eV. Within 1.5 eV of the Fermi level it is lowest (0.070) at −1.10 eV."]}, "run_times": {"this_property": ["Our DFT code, r²SCAN single point with density of states (26 atoms, 162 k-points, 1,152-point k-mesh for the density of states): 42 s on 16 vCPUs (AMD EPYC)."]}}